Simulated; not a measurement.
{"reaction": "Rh(C2H4)Cp + CH4 → RhH(C2H4)(CH3)Cp", "what": "Oxidative addition in the gas: the metal inserts into the C–H bond of CH4.", "abbreviations": {"Cp": "cyclopentadienyl, C5H5"}, "about": "One reaction of two uncharged molecules in the gas. The first is a precursor for atomic layer or chemical vapour deposition, a fragment of one or the product of its earlier exchanges, and the other a co-reactant, etchant, by-product or radical that it may meet. Such reactions run where doses overlap, and are only analogues of those on a surface. The reaction was listed by rule, so the same pair may react faster in another way, and its molecules may never have been made. Each is taken as a monomer, though some, such as BH3 and many of Al's, dimerise. Formulas show which atoms are joined, and no multiple bonds.", "method": {"program": "PySCF 2.15.1, in Gaussian basis sets with density fitting. Elements beyond Kr have scalar-relativistic core potentials, and lighter ones no relativity.", "search": "The learned potential OrbMol-v2 searched each molecule's shapes, conformers and spins. It sought the path from random guesses with the bonds half made, and by drawing the free molecules together, and followed each saddle down on both sides. Isomers of one complex are taken to interconvert freely.", "structures": "The lowest few forms of each molecule and the lowest path's saddles were relaxed in ωB97X-D3(BJ), in def2-TZVP with def2-SVP on C and H. So were that path's intermediates, and the reactants' complex and the deepest one where the potential binds them by over 34 kJ/mol, in one whole spin. That functional also gave the harmonic vibrations (by finite differences), the dipoles, the Mayer bond orders and the Hirshfeld charges, whose free atoms are spherical, spin-restricted Hartree–Fock ones.", "energies": "Single points on those structures in def2-TZVPD, with no counterpoise correction. ωB97M-V is the main method, and each molecule has the spin that is lowest in it. Open shells are unrestricted, and so is a singlet saddle, pair's complex or molecule with a partly filled d shell, where ωB97X-D3(BJ) finds that lower. Those states were tested for stability only in that functional, from which the others start. The d⁰ molecules of Cr, Ru and Os were tested too, unless a doubt says otherwise, but are taken as open shells only where all four functionals prefer that by 8 kJ/mol or more, since exact exchange favours it. Other singlet molecules are restricted and untested. r²SCAN has no exact exchange, and usually puts barriers too low. Spin–orbit coupling is left out, but for the levels of free O, OH and halogen atoms, which are from separate first-order PBE0 runs in our DFT code.", "CCSD(T)": "On restricted Hartree–Fock orbitals with a frozen core, in def2-TZVPP, plus MP2's change on going to def2-QZVPP. It isn't extrapolated to a complete basis. Transition metals' outer s and p shells, and the d shells of Ga to Br and In to I, are correlated in these valence bases with no counterpoise correction, which overbinds their saddles and complexes (by up to 26 kJ/mol, or 39%, in a few tests in MP2).", "thermal_terms": "Ideal gases at 1 bar, of rigid rotors with unscaled harmonic vibrations, each in one conformer. The entropy of modes under about 100 cm⁻¹ is damped by Grimme's formula. All the methods share these terms.", "rates": "Transition-state theory from the free reactants over each saddle, with Eckart's tunnelling. That is in series with their meeting, as hard spheres 5 Å across, and with the products' parting, by detailed balance with such a meeting (or for a single product, with its falling apart at kT/h). They're forward rates, in the limit of high pressure, with any complex in a steady state. An error of 10 kJ/mol changes one eightfold at 300 °C. The shared entropies' error can be tenfold too, and isn't in the spread."}, "known_errors": ["Against measurements on small molecules, ωB97M-V missed three of our five marks. Its reaction enthalpies are off by 7 kJ/mol on average (8%) in 27 cases with no transition metal, which passed, and by 20 (24%) in 14 with one, which missed. Its 16 rates of abstraction are off threefold on average, which passed. Its 12 other rates are off twentyfold, and their changes between like cases by 106%, which missed. The worst are its only two of transition metals: Ti(NMe2)4 with NH3 is ten million times too slow, for no known reason, and Fe(CO)4 with H2, which changes spin, 20,000 times too fast. Its 20 activation energies are off by 7 kJ/mol (42%), which missed. In that order CCSD(T), which lacks that Ti case, is off by 6%, 16%, elevenfold, eightfold and 21%. Four more cases have no calculated rate. Nearly all the rates are of silanes and germanes, and none is of Mo, W, Ru, Rh or Ir, nor of an exchange between centres, a silylation, an addition to an oxo or a transfer of O.", "In 47 random cases with a rate, most of them small, a separate search from other random starts gave one over ten times higher in 1 (2%), by 300,000 times, and over ten times lower in 2.", "DFT refines only the potential's lowest saddle for a stage, unless that fails. "], "molecules": {"Rh(C2H4)Cp": {"spin": "singlet", "other_spins_over_it_kJ_mol": {"triplet": {"ωB97M-V": 27.5, "PW6B95-D3(BJ)": 28.3, "PBE0-D3(BJ)": 26.4, "r²SCAN-D4": 26.0}}, "charges_e": ["Rh +0.31"], "dipole_D": 0.88, "symmetry_number": 1}, "CH4": {"spin": "singlet", "reacting_bonds": ["C–H 1.10 Å, order 1.00"], "dipole_D": 0.0, "symmetry_number": 12}, "RhH(C2H4)(CH3)Cp": {"spin": "singlet", "reacting_bonds": ["Rh–C 2.06 Å, order 0.94", "Rh–H 1.53 Å, order 0.81"], "charges_e": ["Rh +0.37"], "dipole_D": 1.44, "symmetry_number": 1}}, "the_parted_bond_in_the_product": "C–H 2.24 Å, order 0.07", "reaction_enthalpy_at_298_K_kJ_mol": {"ωB97M-V": -26.0, "PW6B95-D3(BJ)": -16.9, "PBE0-D3(BJ)": -30.8, "r²SCAN-D4": -49.3, "CCSD(T)": -40.1, "range": "32.4 kJ/mol, 99% of their mean size", "signs": "agree"}, "of_which_zero_point_kJ_mol": 7.0, "reaction_entropy_at_298_K_J_mol_K": -144.8, "ωB97M-V_reaction_free_energy_at_1_bar_kJ_mol": {"100 °C": 28.1, "200 °C": 42.6, "300 °C": 56.8, "400 °C": 70.9}, "paths": [{"whole_spin": "singlet", "tries": 252, "path": "The lowest found. A lower one may exist.", "stages": [{"saddle_between": "the reactants' complex and the product, by descents on the potential, whose saddle is like this one", "imaginary_mode_cm-1": "793i", "enthalpy_over_the_free_reactants_at_298_K_kJ_mol": {"ωB97M-V": 0.5, "PW6B95-D3(BJ)": 8.1, "PBE0-D3(BJ)": -7.0, "r²SCAN-D4": -19.2, "CCSD(T)": -12.9, "range": "27.3 kJ/mol, 286% of their mean size", "signs": "differ"}, "of_which_zero_point_kJ_mol": 2.7, "entropy_at_298_K_J_mol_K": -144.2, "parting": ["C–H 1.52 Å, order 0.35"], "forming": ["Rh–C 2.14 Å, order 0.66", "Rh–H 1.55 Å, order 0.61"], "charge_on_the_first_reactants_atoms_e": 0.08, "structure_Å": "Rh 0.00 0.00 0.00; C -0.81 0.69 -1.81; H -0.29 0.33 -2.69; H -0.92 1.78 -1.77; C -1.76 -0.13 -1.15; H -1.96 -1.14 -1.52; H -2.59 0.32 -0.61; C 0.89 1.90 0.94; H 1.26 2.74 0.36; C 1.64 0.79 1.38; H 2.70 0.62 1.21; C 0.75 -0.09 2.10; H 1.05 -1.02 2.59; C -0.54 0.49 2.13; H -1.42 0.09 2.62; C -0.48 1.69 1.34; H -1.31 2.37 1.15; C 1.18 -1.33 -1.21; H 1.78 -2.07 -0.67; H 1.85 -0.56 -1.62; H -0.02 -1.52 -0.29; H 0.67 -1.83 -2.05"}], "lowest_complexes_found": [{"what": "the reactants' complex", "enthalpy_over_the_free_reactants_at_298_K_kJ_mol": {"ωB97M-V": -32.0, "PW6B95-D3(BJ)": -26.7, "PBE0-D3(BJ)": -32.0, "r²SCAN-D4": -35.6, "range": "8.9 kJ/mol, 28% of their mean size", "signs": "agree"}, "entropy_at_298_K_J_mol_K": -125.3, "parting": ["C–H 1.13 Å, order 0.85"], "forming": ["Rh–C 2.53 Å, order 0.21", "Rh–H 1.90 Å, order 0.16"], "charge_on_the_first_reactants_atoms_e": -0.04}]}], "rates": {"°C": [100, 200, 300, 400], "log10_rate_constant_cm3_per_molecule_and_s": {"ωB97M-V": [-13.9, -13.7, -13.5, -13.4], "PW6B95-D3(BJ)": [-14.9, -14.5, -14.2, -14.0], "PBE0-D3(BJ)": [-13.0, -13.0, -12.9, -12.9], "r²SCAN-D4": [-11.3, -11.6, -11.8, -11.9], "CCSD(T)": [-12.1, -12.3, -12.4, -12.4], "range": [3.6, 2.9, 2.4, 2.1]}, "ωB97M-V_log10_chance_per_collision": [-4.6, -4.5, -4.4, -4.3], "ωB97M-V_limited_at_300_°C_by": "a saddle", "ωB97M-V_tunnelling_factor_at_the_highest_saddle": [1.4, 1.3, 1.2, 1.1]}, "doubts": ["A single product has to lose its energy in collisions, so at a reactor's low pressure the rate can be far lower, or the product may fall apart in another way."], "run_times": ["search over shapes, conformers and spins, with the learned potential OrbMol-v2, 3 runs (5 to 22 atoms): 9 to 144 s each on 4 vCPUs (Intel Xeon).", "ωB97X-D3(BJ) relaxations and vibrations, and single points in four functionals, in PySCF, 2 runs (17 to 22 atoms): 1,739 to 2,237 s each on 8 vCPUs (AMD EPYC, Intel Xeon).", "ωB97X-D3(BJ) relaxations and vibrations, and single points in four functionals, in PySCF (5 atoms): 15 s on 4 vCPUs (AMD EPYC).", "search for a reaction's path, with the learned potential OrbMol-v2, 2 runs (22 atoms): 905 to 1,747 s each on 16 vCPUs (AMD EPYC).", "ωB97X-D3(BJ) saddle search and vibrations, and single points in four functionals, in PySCF (22 atoms): 1,416 s on 8 vCPUs (AMD EPYC).", "ωB97X-D3(BJ) relaxation of a complex, its vibrations, and single points in four functionals, in PySCF (22 atoms): 1,921 s on 8 vCPUs (AMD EPYC).", "CCSD(T) in a triple-zeta basis, and MP2 in that and a quadruple-zeta one, in PySCF, 3 runs (17 to 22 atoms): 5,157 to 8,223 s each on 32 vCPUs (AMD EPYC).", "CCSD(T) in a triple-zeta basis, and MP2 in that and a quadruple-zeta one, in PySCF (5 atoms): 7 s on 4 vCPUs (AMD EPYC)."]}